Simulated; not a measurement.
{"title": "Diffusion of Sn through Ni₃Si, as an interstitial", "series": ["Guests in Ni₃Si, between the sites", "Sn in silicides, between the sites"], "method": "Plane-wave PAW DFT in our DFT code, in a neutral periodic cell of the ideal crystal, of fixed size, at 0 K, with no zero-point energy or spin–orbit coupling. The learned potential PET-MAD-S 1.6 proposed starting structures, and gives none of the values. r²SCAN relaxed them with quicker settings: a 2×2×2 k-mesh, a smearing of 0.2 eV, coarser grids, larger cores for a host's late metals, and plane waves that fade out around 390 eV. r²SCAN's energies are single points at those structures, on a 7×7×7 mesh (interpolated from a coarser one) with that cutoff at 510 eV and a search for lower electronic and magnetic states, and are extrapolated from a smearing of 0.1 eV to none. PBEsol, RPBE and optB86b-vdW gave single points on the coarse mesh, with spin only where r²SCAN has moments and with those structures stretched to each one's own lattice, and take r²SCAN's correction for the mesh.", "search": "The potential found 31 forms and tried 140 paths between them. r²SCAN then made 27 relaxations, screened the saddles that could matter by single points, and made 8 climbing-image elastic bands, from bent starts. No saddle's vibrations were calculated. The search lets the guest push out a host atom that stays near, but adds no other defect to the ideal crystal. This is diffusion through the perfect lattice, while in a real film grain boundaries are often much faster.", "definitions": "The migration barrier is the highest saddle of the lowest path found on which the guest can travel without end, over the defect's lowest form. The highest saddle over the guest's own element is the solution energy plus the barrier. The guest comes from white (β) Sn. A relaxation volume is by how much the defect would swell a free crystal, and directions are on the conventional cell's three axes.", "known_errors": "Interstitials' barriers in compounds haven't been checked against measurements. In tests, a final mesh 1.6 times as dense moved 9 barriers by 0.01 eV on average (0.4% of their size, and 0.03 eV at most), and 21 vacancies' formation energies by 0.03 eV on average (1.4% of their size, and 0.13 eV at most). Cells of twice the size moved 14 barriers by 0.09 eV on average (3.0% of their size, and 0.39 eV at most), and 12 vacancies' formation energies by 0.07 eV on average (2.3% of their size, and 0.29 eV at most). VASP in our DFT code's place moved 7 barriers by 0.01 eV on average (0.3% of their size, and 0.02 eV at most), and 4 vacancies' formation energies by 0.01 eV on average (0.3% of their size, and 0.02 eV at most). The search can miss a lower path or form. Of 53 routes that a test searched again, twice as hard and with other potentials, 4 ended with a saddle or a resting form over 0.1 eV lower, and 2 with one that much higher, by up to 23% of the barrier. ", "doubts": ["Some of these results are doubtful; see the notes after them."], "host": {"name": "Ni₃Si", "structure": "Cu₃Au type", "space_group": "Pm-3m (221)", "r²SCAN lattice constants, Å": [3.464, 3.464, 3.464], "r²SCAN bulk modulus, GPa": 240, "supercell": "108 sites, at least 10.39 Å from their images", "formation energy, eV per atom": {"r²SCAN": -0.43, "PBEsol": -0.53, "RPBE": -0.43, "optB86b-vdW": -0.45}, "r²SCAN mean Bader charges, e": {"Ni": -0.16, "Si": 0.47}, "r²SCAN chemical potentials, in eV from the pure elements'": {"Ni-rich": {"Ni": 0.0, "Si": -1.74}, "Si-rich": {"Ni": -0.58, "Si": 0.0}}}, "values": {"migration barrier, eV": {"r²SCAN": 1.89, "PBEsol": 1.86, "RPBE": 1.58, "optB86b-vdW": 1.69}, "solution energy, eV": {"r²SCAN": 5.28, "PBEsol": 5.12, "RPBE": 4.59, "optB86b-vdW": 4.77}, "highest saddle over the guest's own element, eV": {"r²SCAN": 7.17, "PBEsol": 6.98, "RPBE": 6.17, "optB86b-vdW": 6.46}, "directions": "That barrier is for travel in all three dimensions.", "agreement": "r²SCAN, PBEsol, RPBE and optB86b-vdW put the migration barrier from 1.58 to 1.89 eV, a spread of 16% of r²SCAN's value."}, "rates": {"about": "Each is log₁₀ of a rate in s⁻¹, as ν exp(−E/kT) with that functional's energy. ν is 2.2 THz, the frequency in a sine-shaped well of the limiting hop's r²SCAN height, length and mass. That leaves out the entropy and the number of equivalent hops, which can add two or more decades, and an error of 0.1 eV is 0.75 decades at 400 °C.", "one interstitial's passages over the highest saddle": {"100 °C": {"r²SCAN": -13.1, "PBEsol": -12.8, "RPBE": -9.1, "optB86b-vdW": -10.5}, "400 °C": {"r²SCAN": -1.8, "PBEsol": -1.6, "RPBE": 0.5, "optB86b-vdW": -0.3}, "800 °C": {"r²SCAN": 3.5, "PBEsol": 3.6, "RPBE": 4.9, "optB86b-vdW": 4.4}}}, "the lowest form, in r²SCAN": {"form": "The guest is on a site of Ni, 0.1 Å from its centre. Empty or shared site: Ni (2.3 Å from the guest). An atom of Ni (2.6 Å from the guest) lies off the sites, 2.07 Å from an atom of Ni. An atom of Ni (2.6 Å from the guest) lies off the sites, 2.07 Å from an atom of Ni.", "guest's nearest atoms' distances, Å": {"Ni": [2.53, 2.53, 2.53, 2.53, 2.54, 2.54, 2.55, 2.56, 2.56], "Si": [2.73, 2.73, 2.74, 2.74]}, "guest's Bader charge, e": 0.68, "guest's Bader volume, Å³": 13.6, "guest's moment, μB": 0.0, "relaxation volume, Å³": 29.3, "atoms around the guest (x y z from it, Å)": "Ni 1.86 0.00 -1.72; Ni -1.68 0.00 1.90; Ni -1.67 1.87 0.39; Ni -1.67 -1.87 0.39; Ni 1.82 1.77 0.04; Ni 1.82 -1.77 0.04; Ni 1.80 0.00 1.80; Ni -1.63 -1.03 -1.68; Ni -1.63 1.03 -1.68; Si 0.09 1.90 1.97; Si 0.08 -1.90 1.97; Si 0.29 -2.01 -1.85; Si 0.29 2.01 -1.85; Ni -3.32 0.00 0.00; Ni 0.04 0.00 -3.36; Ni 0.10 3.49 0.07; Ni 0.10 -3.50 0.07"}, "the highest saddle, in r²SCAN": {"on a hop in which": "the guest moves 2.49 Å, an atom of Ni moves 2.47 Å, an atom of Ni moves 2.46 Å and an atom of Ni moves 1.0 Å", "guest's nearest atoms' distances, Å": {"Ni": [2.25, 2.25, 2.39, 2.39, 2.53, 2.53], "Si": [2.46, 2.46]}, "guest's Bader charge, e": 0.38, "guest's Bader volume, Å³": 14.1, "guest's moment, μB": 0.0, "relaxation volume, Å³": 33.7, "atoms around the guest (x y z from it, Å)": "Ni 0.00 0.52 2.19; Ni 0.00 -2.19 -0.52; Ni 0.00 2.34 -0.51; Ni 0.00 0.51 -2.34; Si -2.33 0.55 -0.55; Si 2.33 0.55 -0.55; Ni -1.74 -1.30 1.30; Ni 1.74 -1.30 1.30; Ni -1.71 2.10 1.26; Ni -1.71 -1.26 -2.10; Ni 1.72 2.10 1.26; Ni 1.72 -1.26 -2.10; Ni 0.00 -3.14 1.50; Ni 0.00 -1.50 3.14"}, "path": {"about": "Energies here are r²SCAN's with the quicker settings, over form A, which is the lowest with the final ones. These hops can be repeated without end, and each round advances the guest by 2.0 Å along [1 1 -1] on average.", "forms": {"A": {"energy, eV": 0.0, "form": "The guest is on a site of Ni, 0.1 Å from its centre. Empty or shared site: Ni (2.3 Å from the guest). An atom of Ni (2.6 Å from the guest) lies off the sites, 2.07 Å from an atom of Ni. An atom of Ni (2.6 Å from the guest) lies off the sites, 2.07 Å from an atom of Ni."}, "B": {"energy, eV": 0.32, "form": "The guest is on a site of Ni, 0.03 Å from its centre. Empty or shared site: Ni (3.4 Å from the guest). An atom of Ni (2.4 Å from the guest) lies off the sites, 2.04 Å from an atom of Ni. An atom of Ni (4.4 Å from the guest) lies off the sites, 2.04 Å from an atom of Ni."}}, "hops": [{"from": "A", "to": "B", "in which": "an atom of Ni moves 2.12 Å, an atom of Ni moves 1.1 Å and an atom of Ni moves 1.04 Å", "top, eV": 1.5}, {"from": "B", "to": "B", "in which": "the guest moves 2.49 Å, an atom of Ni moves 2.47 Å, an atom of Ni moves 2.46 Å and an atom of Ni moves 1.0 Å", "top, eV": 1.89}, {"from": "B", "to": "A", "in which": "an atom of Ni moves 2.12 Å, an atom of Ni moves 1.1 Å and an atom of Ni moves 1.04 Å", "top, eV": 1.5}, {"from": "A", "to": "A", "in which": "an atom of Ni moves 1.0 Å", "top, eV": 0.2}]}, "notes_on_the_results": {"doubts": ["With the quicker settings r²SCAN also found a structure 0.76 eV under the lowest interstitial, in which the defect has come apart or disordered the host. It isn't counted."]}, "run_times": ["r²SCAN relaxation of the perfect supercell, in our DFT code (108 atoms): 38 s on 16 vCPUs (AMD EPYC).", "r²SCAN single points at the full cutoff, on the fine mesh with a search for lower electronic states, and on the coarse mesh, in our DFT code, 3 runs (108 to 109 atoms): 45 to 80 s each on one H100.", "single points in PBEsol, RPBE, optB86b-vdW, in our DFT code, 2 runs (108 to 109 atoms): 28 to 35 s each on one H100.", "relaxations of a reference crystal or molecule in each functional, in our DFT code, 8 runs (1 to 8 atoms): 6 to 29 s each on 8 vCPUs (AMD EPYC).", "a search for forms and paths with the learned potential PET-MAD-S 1.6, which only proposes structures (109 atoms): 3,072 s on 8 vCPUs (Intel Xeon).", "a stretch of the search for the lowest path, which is many r²SCAN relaxations and elastic bands, in our DFT code (109 atoms): 318 s on one H100."]}